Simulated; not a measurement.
{"formula": "Ba2ScGaO5", "space_group": "Imma", "property": "Bader charges", "method": {"name": "r²SCAN, with Bader's analysis of the density", "program": "our DFT code", "known_error": "In our tests on over 100 crystals, our DFT code's and VASP's mean charges of an element differed by 0.01 e in the median, and by about 0.3 e at most, in perchlorates, where our DFT code's match a calculation with all the electrons."}, "notes": ["A Bader charge is not an oxidation state: in a salt it's usually smaller, and in an alloy it also counts how the atoms share the space.", "Our own script averages the atoms' charges, and gives any maximum of the density on a bond between two like atoms of a non-metal or metalloid to those atoms.", "The remaining notes are on the crystal's structure and ground state.", "The gap in r²SCAN is typically 20 to 30% too narrow, by our tests."], "structure": {"cell": {"a": 5.903, "b": 15.39, "c": 6.053}, "sites": [["Ba", "8h", 0, 0.1185, 0.5038], ["Sc", "4a", 0, 0, 0], ["Ga", "4e", 0, 0.25, 0.0629], ["O", "4c", 0.25, 0.25, 0.25], ["O", "8g", 0.25, 0.0099, 0.25], ["O", "8h", 0, 0.1426, 0.9369]], "relaxed_in": "r²SCAN", "starting_structure": "a guess, made by putting other elements into another crystal's structure, and relaxing or resizing it with learned potentials"}, "values": {"mean_charges_e": {"Ba": 1.55, "Sc": 2.08, "Ga": 1.87, "O": -1.41}, "mean_basin_volumes_Å3": {"Ba": 23.1, "Sc": 8.5, "Ga": 9.3, "O": 14.7}}, "ground_state": {"method": "r²SCAN", "program": "our DFT code", "energy_above_hull_meV_per_atom": 11, "magnetic_order": "none"}, "notes_on_the_results": {"notes": ["The remaining notes are on the crystal's structure and ground state.", "The crystal lies 11 meV per atom above another structure of this formula, one from our own calculations in space group Cmcm."]}, "run_times": {"this_property": ["Our DFT code, r²SCAN single point with Bader charges (18 atoms, 147 k-points): 25 s on 4 vCPUs (AMD EPYC)."]}}